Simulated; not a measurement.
{"material": "P-3m1 PtTe₂(0001) on F-43m BP(111)B", "family": "metals on semiconductors and insulators", "design": {"substrate": "BP", "film": "PtTe2", "fit": 1}, "method": "One abrupt interface between two stoichiometric slabs in vacuum, at 0 K, with the film strained to the substrate. Indices are on the axes of each space group's standard setting. Each crystal was relaxed beforehand in r²SCAN+rVV10 in VASP. The learned potential PET-MAD ranked its faces and endings, and with D3 chose the arrangement, and but for magnetic metals and some other magnets set the film's thinning and inner displacements and each slab's far face, which DFT holds as they are. r²SCAN+rVV10 in our DFT code (PAW, 480 eV, dipole correction) relaxed up to 6 Å on each side of the interface, and the same atoms of each slab alone, for up to three pairs of endings. The values are those of the pair whose joined cell has the lowest energy in that DFT, once their unlike far faces are allowed for. The joined cells have the same atoms, and what one far face costs more than another is taken from single points of the same method, on slabs as wide as one repeat of the ending, which have those far faces, as the potential relaxed them, under the same top. Band edges are those of the unstrained bulk crystals in HSE06, plus any spin–orbit shift, lined up by the atoms' potentials in each slab's middle, and followed to the interface along any field there.", "check_against_measurements": {"summary": "The barriers were compared with published measurements on 249 pairs, whatever face was measured and with a pair's two barriers related by its measured gap, and were 0.45 eV off for electrons and 0.53 for holes (root mean square), with the largest misses on wide gaps. Their differences between two substrates under one metal beat predicting none, though for electrons only narrowly without the gaps of over 5 eV, but those between two metals on one substrate didn't: they were 0.44 eV off against 0.38, though 70% of those measured at 0.2 eV or more had the right sign. The works were compared with those of 62 pairs, mostly from liquid drops on ceramics or glass and then raised by 28% (the median by which the solid metals' calculated surface energies exceed their liquids' measured surface tensions), and were 0.76 J/m² too high on average, most of all on nitrides, SiC and diamond, and their differences were worse than predicting none (1.04 against 0.54 J/m²). The dipole is unchecked. Where two metals' barriers were calculated to differ by 0.65 eV or more, the measured difference was typically a third of that, so a ranking of metals is the calculation's, and may not hold in real contacts. The 25 electron barriers that were calculated at 0.6 eV or less, with 1.5 eV or more for holes, were 0.5 eV too low on average. About a fifth of the library was added after this comparison: most of its magnets, ordered alloys and semimetals, every crystal of over 24 atoms, and those with Pr, Nd or a noble gas. Eleven electron barriers with those metals, seven of them Cr's, were then 0.77 eV off, or 0.43 without Cr on BN, which was 2.2 eV too low. Three more were stopped unfinished.", "properties": {"electron barrier": {"bar": "missed, with an error in a change of substrate of 0.63 eV, against a bar of 0.40 and 1.31 for predicting no change", "least_change_taken_as_resolved": "0.65 eV"}, "hole barrier": {"bar": "missed, with an error in a change of substrate of 0.80 eV, against a bar of 0.40 and 1.71 for predicting no change", "least_change_taken_as_resolved": "0.8 eV"}}, "failed": {"a barrier's change between two metals on one substrate": "an error of 0.44 eV, against a bar of 0.40 and 0.38 for predicting no change", "work of separation": "an error in a change of 1.04 J/m², against a bar of 0.45 and 0.54 for predicting no change"}}, "known_limit": "Against measurements of liquid metals on crystals with a gap, this method's works of separation did worse than predicting no change. They are those of ideal, clean faces, and can be many times the measured ones, above all on diamond, SiC and nitrides. Our DFT code often warns that a k-mesh, which is shifted off Γ, lacks the crystal's symmetry. For 107 bulk crystals with that warning, the HSE06 gaps were within 0.1 eV of VASP's. Its effect on the slabs is untested.", "warnings": ["Nothing tests how far the two crystals would react in time, or whether this interface could be grown. Other faces, endings or oxygen contents can give very different values."], "caution": "Some of these results are doubtful; see the notes after them.", "substrate": {"formula": "BP", "space_group": "F-43m", "lattice_lengths_A": [4.527, 4.527, 4.527], "face": "(111)B", "cells_in_the_ending": 4, "outer_planes_before_relaxing": "B, P₄ at 2.0 Å, B₄ at 2.6 Å", "on_the_relaxed_bare_face": "each element's outermost atom lies at a depth of 0.0 Å for B and 0.6 Å for P", "hse06_gap_eV": 1.95, "r2scan_rvv10_gap_without_spin_orbit_coupling_eV": 1.38, "spin_orbit_coupling_included": false, "bare_ionisation_energy_eV": 5.72, "bare_electron_affinity_eV": 3.78}, "film": {"formula": "PtTe2", "space_group": "P-3m1", "lattice_lengths_A": [4.042, 4.042, 5.304], "face": "(0001)", "cells_in_the_ending": 1, "outer_planes_before_relaxing": "Te, Pt at 1.4 Å, Te at 2.7 Å", "on_the_relaxed_bare_face": "each element's outermost atom lies at a depth of 0.0 Å for Te and 1.3 Å for Pt", "note": "The lattice lengths are the unstrained crystal's, and the bare levels the strained film's.", "bare_work_function_eV": 4.57}, "fit": "7 cells of PtTe₂(0001) on 12 of BP(111)B, with [1-540] along [1-21], in 106.5 Å² and 279 atoms; the film is strained by +3.7% and +3.7% in the plane and −5.3% along its normal", "values": {"electron_barrier_eV": 1.24, "hole_barrier_eV": 0.7, "work_of_separation_J_per_m2": 0.67, "shortest_distance_across_A": 2.02, "interface_dipole_eV": -0.45}, "standard_errors": {}, "definitions": {"electron_barrier_eV": "The substrate's conduction edge less the Fermi level.", "hole_barrier_eV": "The Fermi level less the substrate's valence edge.", "work_of_separation_J_per_m2": "The energy to part the interface into two relaxed slabs, with the film still strained.", "shortest_distance_across_A": "The shortest distance between an atom of the substrate and one of the film.", "interface_dipole_eV": "How far joining raises the film's levels against the substrate's, from where a common vacuum level puts them."}, "search": ["the learned potential PET-MAD, with D3's dispersion, relaxed 32 placings of 2 pairs of endings, and has a work of separation of 0.69 J/m² for this one", "BP(111)B is made neutral by a partly filled outer plane, and ends, before relaxing and in 4 cells of its face, in B, P₄ at 2.0 Å, B₄ at 2.6 Å", "PtTe₂ ends, before relaxing and in one cell of its face, in Te, Pt at 1.4 Å, Te at 2.7 Å"], "other_endings": ["in the same DFT with BP ending in P₃, B₄ at 0.7 Å, P₄ at 2.6 Å, which ranks 0.22 J/m² behind: electron barrier 1.47 eV, hole barrier 0.48 eV, dipole −1.40 eV and work of separation 0.72 J/m², with a bare ionisation energy of 6.44 eV for BP and Te–P nearest across (its joined cell's furthest atom, of B, moved 0.72 Å; less sure, for a field in a slab and states deep in a bare slab's gap)"], "bonding": "shortest distance across 2.02 Å (Pt–B, the film's atom first); contacts within 1.17 times their covalent radii and 0.7 Å of both atoms' shortest: Pt–B 0.9 per nm² at 2.02 Å, Te–B 4.7 per nm² at 2.25–2.46 Å, Te–P 2.8 per nm² at 2.62–2.81 Å", "structure": {"cell_A": [[0.0, 11.089, 0.0], [-9.603, -5.544, 0.0], [0.0, 0.0, 50.4]], "symbols": "B B B P P P P B B B B P P P P B B B B P P P P B B B B P P P P B B B B P P P P B B B B P P P P B B B B P P P P B B B B P P P P B B B B P P P P B B B B P P P P B B B B P P P P B B B B P P P P B B B B P P P P B B B B P P P P B B B B P P P P B B B B P P P P B B B B P P P P B B B B P P P P B B B B P P P P B B B B P P P P B B B B P P P P B B B B P P P P B B B B P P P P B B B B P P P P B B B B P P P P B B B B P P P P B B B B P P P P B Te Pt Te Te Pt Te Te Pt Te Te Pt Te Te Pt Te Te Pt Te Te Pt Te Te Pt Te Te Pt Te Te Pt Te Te Pt Te Te Pt Te Te Pt Te Te Pt Te Te Pt Te Te Pt Te Te Pt Te Te Pt Te Te Pt Te Te Pt Te Te Pt Te", "substrate_atoms": 216, "positions_from_the_learned_potential_A": [[-7.96, 2.75, 6.8], [-6.4, 0.06, 6.8], [-4.85, 2.75, 6.8], [-4.74, 0.9, 6.97], [-6.4, 3.78, 6.97], [-1.67, 0.89, 6.98], [-3.2, 3.7, 7.03], [-6.4, 3.71, 9.01], [-4.79, 0.92, 9.02], [-3.2, 3.7, 9.07], [-1.6, 0.92, 9.02], [-3.2, 1.84, 9.68], [-4.8, 4.63, 9.68], [-6.4, 1.85, 9.66], [-7.99, 4.62, 9.67], [-4.8, 4.62, 11.63], [-3.2, 1.85, 11.63], [-8.0, 4.62, 11.63], [-6.4, 1.85, 11.63], [-8.0, 2.77, 12.29], [-6.4, 0.0, 12.29], [-4.8, 2.77, 12.29], [-3.2, 0.0, 12.29], [-6.4, -0.0, 14.25], [-1.6, 2.77, 14.25], [-3.2, 0.0, 14.25], [-4.8, 2.77, 14.25], [-6.4, 3.7, 14.9], [-4.8, 0.92, 14.9], [-3.2, 3.7, 14.9], [-1.6, 0.92, 14.9], [-4.8, 0.92, 16.86], [-6.4, 3.7, 16.86], [-1.6, 0.92, 16.86], [-3.2, 3.7, 16.86], [-4.8, 4.62, 17.51], [-3.2, 1.85, 17.51], [-8.0, 4.62, 17.51], [-6.4, 1.85, 17.51], [-3.2, 1.85, 19.47], [-4.8, 4.62, 19.47], [-6.4, 1.85, 19.47], [-8.0, 4.62, 19.47], [-6.4, -0.0, 20.13], [-1.6, 2.77, 20.13], [-3.2, 0.0, 20.13], [-4.8, 2.77, 20.13], [-8.0, 2.77, 22.09], [-6.4, -0.0, 22.09], [-4.8, 2.77, 22.09], [-3.2, 0.0, 22.09], [-4.8, 0.92, 22.74], [-6.4, 3.7, 22.74], [-1.6, 0.92, 22.74], [-3.2, 3.7, 22.74], [-6.4, 3.7, 24.71], [-4.79, 0.92, 24.71], [-3.21, 3.69, 24.72], [-1.61, 0.95, 24.69], [-3.21, 1.85, 25.41], [-4.81, 4.61, 25.39], [-6.39, 1.84, 25.35], [-8.01, 4.62, 25.37], [-4.83, 4.64, 27.38], [-3.16, 1.85, 27.44], [-8.01, 4.62, 27.37], [-6.38, 1.82, 27.32], [-7.98, 2.75, 27.91], [-6.37, -0.03, 27.96], [-4.83, 2.77, 28.08], [-3.13, -0.08, 27.96], [-5.27, 2.96, 30.0], [-1.55, 2.75, 6.8], [-9.6, -5.48, 6.8], [-8.05, -2.79, 6.8], [-7.94, 6.44, 6.97], [-0.0, 3.78, 6.97], [-4.87, 6.44, 6.98], [-6.4, -1.84, 7.03], [-9.6, -1.84, 9.01], [-7.99, 6.47, 9.02], [-6.4, -1.85, 9.07], [-4.81, 6.47, 9.02], [-6.4, 7.39, 9.68], [-8.01, -0.92, 9.68], [-9.6, -3.69, 9.66], [-1.59, 4.62, 9.67], [-8.0, -0.92, 11.63], [-6.4, -3.7, 11.63], [-1.6, 4.62, 11.63], [-9.6, -3.7, 11.63], [-1.6, 2.77, 12.29], [-0.0, 0.0, 12.29], [-8.0, -2.77, 12.29], [-6.4, 5.54, 12.29], [0.0, 0.0, 14.25], [-4.8, -2.77, 14.25], [-6.4, 5.54, 14.25], [-8.0, -2.77, 14.25], [-9.6, -1.85, 14.9], [-8.0, 6.47, 14.9], [-6.4, -1.85, 14.9], [-4.8, 6.47, 14.9], [-8.0, -4.62, 16.86], [-0.0, 3.7, 16.86], [-4.8, 6.47, 16.86], [-6.4, -1.85, 16.86], [-8.0, -0.92, 17.51], [-6.4, 7.39, 17.51], [-1.6, 4.62, 17.51], [-9.6, -3.7, 17.51], [-6.4, 7.39, 19.47], [-8.0, -0.92, 19.47], [-0.0, 1.85, 19.47], [-1.6, 4.62, 19.47], [0.0, 0.0, 20.13], [-4.8, -2.77, 20.13], [-6.4, 5.54, 20.13], [-8.0, -2.77, 20.13], [-1.6, 2.77, 22.09], [-0.0, 0.0, 22.09], [-8.0, -2.77, 22.09], [-6.4, 5.54, 22.09], [-8.0, -4.62, 22.74], [-0.0, 3.7, 22.74], [-4.8, 6.47, 22.74], [-6.4, -1.85, 22.74], [-0.01, 3.69, 24.71], [-8.01, -4.62, 24.72], [-6.4, -1.85, 24.7], [-4.81, 6.46, 24.71], [-6.4, 7.39, 25.36], [-8.0, -0.91, 25.32], [-0.02, 1.84, 25.38], [-1.61, 4.62, 25.38], [-7.99, -0.9, 27.25], [-6.42, 7.37, 27.33], [-1.6, 4.62, 27.37], [-0.07, 1.86, 27.38], [-1.61, 2.8, 28.1], [-0.1, 11.02, 27.95], [-8.02, -2.75, 27.88], [-6.44, 5.56, 28.06], [-7.9, -2.4, 29.73], [-4.76, 8.3, 6.8], [-3.2, 5.6, 6.8], [-1.65, 8.3, 6.8], [-1.53, 6.44, 6.97], [-3.2, -1.77, 6.97], [-8.07, 0.89, 6.98], [-0.0, 9.25, 7.03], [-3.2, -1.84, 9.01], [-1.59, 6.47, 9.02], [-9.6, 3.7, 9.07], [-8.01, 0.92, 9.02], [-9.6, 1.84, 9.68], [-1.6, -0.92, 9.68], [-3.2, 7.39, 9.66], [-4.79, -0.92, 9.67], [-1.6, 10.16, 11.63], [-0.0, 7.39, 11.63], [-4.8, -0.92, 11.63], [-3.2, 7.39, 11.63], [-4.8, 8.32, 12.29], [-3.2, 5.54, 12.29], [-1.6, 8.32, 12.29], [-0.0, 5.54, 12.29], [-3.2, 5.54, 14.25], [-8.0, 2.77, 14.25], [-0.0, 5.54, 14.25], [-1.6, 8.32, 14.25], [-3.2, 9.24, 14.9], [-1.6, 6.47, 14.9], [-9.6, 3.7, 14.9], [-8.0, 0.92, 14.9], [-1.6, 6.47, 16.86], [-3.2, -1.85, 16.86], [-8.0, 0.92, 16.86], [-0.0, 9.24, 16.86], [-1.6, 10.16, 17.51], [-9.6, 1.85, 17.51], [-4.8, -0.92, 17.51], [-3.2, 7.39, 17.51], [-9.6, 1.85, 19.47], [-1.6, 10.16, 19.47], [-3.2, 7.39, 19.47], [-4.8, -0.92, 19.47], [-3.2, 5.54, 20.13], [-8.0, 2.77, 20.13], [-0.0, 5.54, 20.13], [-1.6, 8.32, 20.13], [-4.8, 8.32, 22.09], [-3.2, 5.54, 22.09], [-1.6, 8.32, 22.09], [-0.0, 5.54, 22.09], [-1.6, 6.47, 22.74], [-3.2, -1.85, 22.74], [-8.0, 0.92, 22.74], [0.0, 9.24, 22.74], [-3.22, 9.22, 24.67], [-1.61, 6.46, 24.71], [-9.59, 3.69, 24.68], [-7.99, 0.93, 24.69], [-9.6, 1.84, 25.35], [-1.6, -0.92, 25.18], [-3.22, 7.39, 25.36], [-4.79, -0.93, 25.34], [-1.6, -0.92, 27.02], [-9.6, 1.85, 27.35], [-4.78, -0.97, 27.3], [-3.25, 7.41, 27.36], [-4.85, -2.77, 28.0], [-3.21, 5.56, 28.01], [-1.61, 8.38, 27.83], [-9.58, -0.0, 27.96], [-1.6, 10.04, 28.9], [-2.18, 4.24, 43.6], [-1.72, 6.62, 42.31], [-9.5, -0.5, 41.02], [-2.17, 4.24, 38.49], [-1.72, 6.62, 37.21], [-9.49, -0.5, 35.92], [-2.17, 4.32, 33.37], [-1.85, 6.67, 32.1], [-9.43, -0.88, 30.55], [-4.93, 1.08, 43.6], [-4.47, 3.45, 42.31], [-2.64, 1.87, 41.02], [-4.92, 1.08, 38.49], [-4.46, 3.45, 37.21], [-2.63, 1.87, 35.92], [-5.09, 1.13, 33.11], [-4.33, 3.44, 31.72], [-2.42, 1.73, 30.94], [-0.81, 0.28, 43.6], [-0.35, 2.66, 42.31], [-8.13, -4.47, 41.02], [-0.8, 0.28, 38.49], [-0.34, 2.66, 37.21], [-8.12, -4.46, 35.92], [-0.62, 0.2, 33.65], [-0.34, 2.59, 32.34], [-8.13, -4.36, 30.86], [-7.67, -2.09, 43.6], [-7.21, 0.28, 42.31], [-5.38, -1.3, 41.02], [-7.66, -2.09, 38.49], [-7.2, 0.29, 37.21], [-5.38, -1.3, 35.92], [-7.7, -2.02, 33.46], [-7.4, 0.21, 31.96], [-5.93, -1.54, 30.43], [-3.55, 8.2, 43.6], [-3.1, -0.51, 42.31], [-1.27, 9.0, 41.02], [-3.55, 8.21, 38.49], [-3.09, -0.51, 37.21], [-1.26, 9.0, 35.92], [-3.8, 8.29, 33.46], [-3.09, -0.41, 32.4], [-1.42, 9.18, 31.08], [-9.04, 1.87, 43.6], [-8.58, 4.25, 42.31], [-6.76, 2.66, 41.02], [-9.03, 1.87, 38.49], [-8.58, 4.25, 37.21], [-6.75, 2.66, 35.92], [-9.21, 1.72, 33.43], [-8.65, 4.16, 32.16], [-7.43, 2.5, 30.42], [-6.3, 5.04, 43.6], [-5.84, 7.41, 42.31], [-4.01, 5.83, 41.02], [-6.29, 5.04, 38.49], [-5.83, 7.41, 37.21], [-4.0, 5.83, 35.92], [-6.24, 4.84, 33.2], [-5.93, 7.38, 32.19], [-3.95, 5.93, 30.66]], "relaxed_positions_A": [[-7.96, 2.75, 6.8], [-6.4, 0.06, 6.8], [-4.85, 2.75, 6.8], [-4.74, 0.9, 6.97], [-6.4, 3.78, 6.97], [-1.67, 0.89, 6.98], [-3.2, 3.7, 7.03], [-6.4, 3.71, 9.01], [-4.79, 0.92, 9.02], [-3.2, 3.7, 9.07], [-1.6, 0.92, 9.02], [-3.2, 1.84, 9.68], [-4.8, 4.63, 9.68], [-6.4, 1.85, 9.66], [-7.99, 4.62, 9.67], [-4.8, 4.62, 11.63], [-3.2, 1.85, 11.63], [-8.0, 4.62, 11.63], [-6.4, 1.85, 11.63], [-8.0, 2.77, 12.29], [-6.4, 0.0, 12.29], [-4.8, 2.77, 12.29], [-3.2, 0.0, 12.29], [-6.4, 0.0, 14.25], [-1.6, 2.77, 14.25], [-3.2, 0.0, 14.25], [-4.8, 2.77, 14.25], [-6.4, 3.7, 14.9], [-4.8, 0.92, 14.9], [-3.2, 3.7, 14.9], [-1.6, 0.92, 14.9], [-4.8, 0.92, 16.86], [-6.4, 3.7, 16.86], [-1.6, 0.92, 16.86], [-3.2, 3.7, 16.86], [-4.8, 4.62, 17.51], [-3.2, 1.85, 17.51], [-8.0, 4.62, 17.51], [-6.4, 1.85, 17.51], [-3.2, 1.85, 19.47], [-4.8, 4.62, 19.47], [-6.4, 1.85, 19.47], [-8.0, 4.62, 19.47], [-6.4, 0.0, 20.13], [-1.6, 2.77, 20.13], [-3.2, 0.0, 20.13], [-4.8, 2.77, 20.13], [-8.0, 2.77, 22.09], [-6.4, 0.0, 22.09], [-4.8, 2.77, 22.09], [-3.2, 0.0, 22.09], [-4.8, 0.92, 22.74], [-6.4, 3.7, 22.74], [-1.6, 0.92, 22.74], [-3.2, 3.7, 22.74], [-6.4, 3.7, 24.71], [-4.79, 0.92, 24.71], [-3.21, 3.7, 24.73], [-1.61, 0.95, 24.69], [-3.21, 1.85, 25.42], [-4.8, 4.62, 25.4], [-6.39, 1.85, 25.35], [-8.01, 4.62, 25.37], [-4.83, 4.64, 27.38], [-3.17, 1.85, 27.45], [-8.01, 4.62, 27.37], [-6.38, 1.83, 27.31], [-7.98, 2.76, 27.88], [-6.36, -0.02, 27.98], [-4.85, 2.78, 28.09], [-3.12, -0.08, 27.97], [-5.31, 2.97, 30.03], [-1.55, 2.75, 6.8], [-9.6, -5.48, 6.8], [-8.05, -2.79, 6.8], [-7.94, 6.44, 6.97], [-0.0, 3.78, 6.97], [-4.87, 6.44, 6.98], [-6.4, -1.84, 7.03], [-9.6, -1.84, 9.01], [-7.99, 6.47, 9.02], [-6.4, -1.85, 9.07], [-4.81, 6.47, 9.02], [-6.4, 7.39, 9.68], [-8.01, -0.92, 9.68], [-9.6, -3.69, 9.66], [-1.59, 4.62, 9.67], [-8.0, -0.92, 11.63], [-6.4, -3.7, 11.63], [-1.6, 4.62, 11.63], [-9.6, -3.7, 11.63], [-1.6, 2.77, 12.29], [0.0, 0.0, 12.29], [-8.0, -2.77, 12.29], [-6.4, 5.54, 12.29], [0.0, 0.0, 14.25], [-4.8, -2.77, 14.25], [-6.4, 5.54, 14.25], [-8.0, -2.77, 14.25], [-9.6, -1.85, 14.9], [-8.0, 6.47, 14.9], [-6.4, -1.85, 14.9], [-4.8, 6.47, 14.9], [-8.0, -4.62, 16.86], [0.0, 3.7, 16.86], [-4.8, 6.47, 16.86], [-6.4, -1.85, 16.86], [-8.0, -0.92, 17.51], [-6.4, 7.39, 17.51], [-1.6, 4.62, 17.51], [-9.6, -3.7, 17.51], [-6.4, 7.39, 19.47], [-8.0, -0.92, 19.47], [0.0, 1.85, 19.47], [-1.6, 4.62, 19.47], [0.0, 0.0, 20.13], [-4.8, -2.77, 20.13], [-6.4, 5.54, 20.13], [-8.0, -2.77, 20.13], [-1.6, 2.77, 22.09], [0.0, 0.0, 22.09], [-8.0, -2.77, 22.09], [-6.4, 5.54, 22.09], [-8.0, -4.62, 22.74], [0.0, 3.7, 22.74], [-4.8, 6.47, 22.74], [-6.4, -1.85, 22.74], [-0.0, 3.7, 24.72], [-8.01, -4.62, 24.72], [-6.4, -1.85, 24.7], [-4.81, 6.46, 24.72], [-6.4, 7.39, 25.37], [-8.0, -0.91, 25.32], [-0.01, 1.85, 25.39], [-1.61, 4.62, 25.39], [-7.98, -0.89, 27.26], [-6.41, 7.38, 27.33], [-1.6, 4.63, 27.38], [-0.05, 1.86, 27.39], [-1.6, 2.81, 28.1], [-0.08, 11.03, 27.96], [-8.0, -2.73, 27.9], [-6.44, 5.56, 28.09], [-7.89, -2.39, 29.77], [-4.76, 8.3, 6.8], [-3.2, 5.6, 6.8], [-1.65, 8.3, 6.8], [-1.53, 6.44, 6.97], [-3.2, -1.77, 6.97], [-8.07, 0.89, 6.98], [-0.0, 9.25, 7.03], [-3.2, -1.84, 9.01], [-1.59, 6.47, 9.02], [-9.6, 3.7, 9.07], [-8.01, 0.92, 9.02], [-9.6, 1.84, 9.68], [-1.6, -0.92, 9.68], [-3.2, 7.39, 9.66], [-4.79, -0.92, 9.67], [-1.6, 10.16, 11.63], [0.0, 7.39, 11.63], [-4.8, -0.92, 11.63], [-3.2, 7.39, 11.63], [-4.8, 8.32, 12.29], [-3.2, 5.54, 12.29], [-1.6, 8.32, 12.29], [0.0, 5.54, 12.29], [-3.2, 5.54, 14.25], [-8.0, 2.77, 14.25], [0.0, 5.54, 14.25], [-1.6, 8.32, 14.25], [-3.2, 9.24, 14.9], [-1.6, 6.47, 14.9], [-9.6, 3.7, 14.9], [-8.0, 0.92, 14.9], [-1.6, 6.47, 16.86], [-3.2, -1.85, 16.86], [-8.0, 0.92, 16.86], [0.0, 9.24, 16.86], [-1.6, 10.16, 17.51], [-9.6, 1.85, 17.51], [-4.8, -0.92, 17.51], [-3.2, 7.39, 17.51], [-9.6, 1.85, 19.47], [-1.6, 10.16, 19.47], [-3.2, 7.39, 19.47], [-4.8, -0.92, 19.47], [-3.2, 5.54, 20.13], [-8.0, 2.77, 20.13], [0.0, 5.54, 20.13], [-1.6, 8.32, 20.13], [-4.8, 8.32, 22.09], [-3.2, 5.54, 22.09], [-1.6, 8.32, 22.09], [0.0, 5.54, 22.09], [-1.6, 6.47, 22.74], [-3.2, -1.85, 22.74], [-8.0, 0.92, 22.74], [0.0, 9.24, 22.74], [-3.22, 9.23, 24.67], [-1.61, 6.47, 24.72], [-9.59, 3.69, 24.68], [-8.0, 0.93, 24.69], [-9.6, 1.85, 25.35], [-1.6, -0.92, 25.19], [-3.21, 7.39, 25.37], [-4.79, -0.93, 25.35], [-1.6, -0.92, 27.03], [-9.59, 1.86, 27.35], [-4.77, -0.96, 27.32], [-3.24, 7.41, 27.36], [-4.83, -2.76, 28.02], [-3.21, 5.57, 28.0], [-1.61, 8.38, 27.84], [-9.59, 0.0, 27.95], [-1.58, 10.05, 28.89], [-2.23, 4.18, 43.65], [-1.78, 6.55, 42.36], [-9.55, -0.57, 41.07], [-2.22, 4.18, 38.54], [-1.77, 6.56, 37.26], [-9.54, -0.57, 35.97], [-2.22, 4.29, 33.44], [-1.87, 6.66, 32.21], [-9.42, -0.91, 30.6], [-4.98, 1.01, 43.65], [-4.52, 3.39, 42.36], [-2.69, 1.8, 41.07], [-4.97, 1.01, 38.54], [-4.51, 3.39, 37.26], [-2.68, 1.8, 35.97], [-5.08, 1.15, 33.13], [-4.33, 3.45, 31.73], [-2.44, 1.73, 30.95], [-0.86, 0.22, 43.65], [-0.4, 2.59, 42.36], [-8.18, -4.53, 41.07], [-0.85, 0.22, 38.54], [-0.4, 2.6, 37.26], [-8.17, -4.53, 35.97], [-0.62, 0.19, 33.67], [-0.35, 2.56, 32.35], [-8.12, -4.34, 30.87], [-7.72, -2.16, 43.65], [-7.26, 0.22, 42.36], [-5.44, -1.36, 41.07], [-7.71, -2.16, 38.54], [-7.26, 0.22, 37.26], [-5.43, -1.36, 35.97], [-7.72, -2.07, 33.51], [-7.4, 0.18, 32.07], [-5.93, -1.54, 30.52], [-3.61, 8.14, 43.65], [-3.15, -0.57, 42.36], [-1.32, 8.93, 41.07], [-3.6, 8.14, 38.54], [-3.14, -0.57, 37.26], [-1.31, 8.93, 35.97], [-3.82, 8.3, 33.53], [-3.09, -0.43, 32.42], [-1.4, 9.13, 31.16], [-9.09, 1.8, 43.65], [-8.64, 4.18, 42.36], [-6.81, 2.6, 41.07], [-9.08, 1.8, 38.54], [-8.63, 4.18, 37.26], [-6.8, 2.6, 35.97], [-9.2, 1.64, 33.53], [-8.64, 4.1, 32.23], [-7.49, 2.45, 30.44], [-6.35, 4.97, 43.65], [-5.89, 7.35, 42.36], [-4.06, 5.76, 41.07], [-6.34, 4.97, 38.54], [-5.88, 7.35, 37.26], [-4.06, 5.76, 35.97], [-6.23, 4.83, 33.21], [-5.94, 7.37, 32.23], [-3.93, 5.94, 30.69]], "largest_force_eV_per_A": 0.036}, "notes_on_the_results": {"warnings": ["The slab of BP carries a field, by which its levels are put 0.33 eV higher at the interface than in its middle. The values are less sure for that.", "Alone, the slab of BP has states deep in its gap, as a face that isn't fully reconstructed does. Its bare levels, the dipole and the work may therefore be far from a real surface's, and so may the line-up where the crystals hardly bond.", "The joined cell has rearranged, moving an atom of B in BP by 2.0 Å, and another search could end elsewhere.", "Alone, the slab of BP has rearranged, moving an atom of B by 2.2 Å. Its bare levels are that slab's, and the work is measured against it.", "The comparison with measurements ranked the pairs of endings by their works of separation less the learned potential's costs of cutting their faces, and wasn't repeated with this ranking."]}, "run_times": ["structure search with the learned potential PET-MAD and D3 (279 atoms): 1,062 s on 16 vCPUs (AMD EPYC).", "r²SCAN+rVV10 potentials and edges of a bulk crystal in our DFT code (2 atoms): 6 s on 16 vCPUs (Intel Xeon).", "HSE06 band edges of a bulk crystal in our DFT code (2 atoms): 7 s on 16 vCPUs (Intel Xeon).", "r²SCAN+rVV10 relaxation of a slab in our DFT code, 5 runs (63 to 279 atoms): 84 to 902 s each on 16 vCPUs (AMD EPYC).", "r²SCAN+rVV10 single point of a slab in our DFT code, 2 runs (279 atoms): 273 to 424 s each on 60 vCPUs (AMD EPYC, Intel Xeon).", "r²SCAN+rVV10 single point of a slab in our DFT code, 3 runs (63 to 216 atoms): 140 to 286 s each on 16 vCPUs (AMD EPYC, Intel Xeon).", "r²SCAN+rVV10 single points of two or three slabs that differ in their far faces, for the ranking, in our DFT code (72 to 80 atoms): 77 s on 16 vCPUs (Intel Xeon).", "HSE06 band edges of BP, at listed points and over the zone, in our DFT code (2 atoms): 7 s on 16 vCPUs (AMD EPYC)."]}